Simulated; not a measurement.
{"formula": "CaZnP2O7", "space_group": "P2_1/c", "property": "Bader charges", "method": {"name": "r²SCAN, with Bader's analysis of the density", "program": "our DFT code", "known_error": "In our tests on over 100 crystals, our DFT code's and VASP's mean charges of an element differed by 0.01 e in the median, and by about 0.3 e at most, in perchlorates, where our DFT code's match a calculation with all the electrons."}, "notes": ["Sites are numbered by element in the order of the structure's list, and are given only where an element's atoms differ by 0.05 e or more.", "A Bader charge is not an oxidation state: in a salt it's usually smaller, and in an alloy it also counts how the atoms share the space.", "Our own script averages the atoms' charges, and gives any maximum of the density on a bond between two like atoms of a non-metal or metalloid to those atoms.", "The remaining notes are on the crystal's structure and ground state.", "The gap in r²SCAN is typically 20 to 30% too narrow, by our tests."], "values": {"mean_charges_e": {"Ca": 1.7, "Zn": 1.43, "P": 3.88, "O": -1.55}, "charges_of_unlike_sites_e": {"O1": -1.53, "O2": -1.57, "O3": -1.54, "O4": -1.56, "O5": -1.61, "O6": -1.53, "O7": -1.54}, "mean_basin_volumes_Å3": {"Ca": 12.3, "Zn": 9.7, "P": 2.7, "O": 14.9}}, "structure": {"cell": {"a": 5.189, "b": 8.06, "c": 13.542, "beta": 111.46}, "sites": [["Ca", "4e", 0.0163, 0.1824, 0.2261], ["Zn", "4e", 0.2752, 0.6445, 0.6022], ["P", "4e", 0.3329, 0.208, 0.0222], ["P", "4e", 0.4264, 0.0238, 0.6698], ["O", "4e", 0.1138, 0.1942, 0.9112], ["O", "4e", 0.1979, 0.0417, 0.7136], ["O", "4e", 0.2518, 0.106, 0.102], ["O", "4e", 0.3105, 0.6174, 0.7657], ["O", "4e", 0.3155, 0.1009, 0.5524], ["O", "4e", 0.3707, 0.6705, 0.468], ["O", "4e", 0.4971, 0.1544, 0.3425]], "relaxed_in": "r²SCAN", "starting_structure": "a guess, made by putting other elements into another crystal's structure, and relaxing or resizing it with learned potentials"}, "ground_state": {"method": "r²SCAN", "program": "our DFT code", "energy_above_hull_meV_per_atom": 0, "magnetic_order": "none"}, "run_times": {"this_property": ["Our DFT code, r²SCAN single point with Bader charges (44 atoms, 72 k-points): 35 s on 16 vCPUs (AMD EPYC)."]}}